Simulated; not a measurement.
{"formula": "Ta2O2(SO4)3", "space_group": "Pna2_1", "property": "effective masses", "method": {"name": "r²SCAN without spin–orbit coupling or phonons, as the bare bands' conductivity masses, averaged over each edge's carriers at 300 K", "program": "The DFT code and BoltzTraP2 26.3.1"}, "notes": ["A carrier's mass is the harmonic mean over directions.", "The distance to the next band is the least at one k-point, among the states within 0.1 eV of the edge.", "A density-of-states mass gives the effective density of states at 300 K, and can lie under the conductivity mass where a band isn't parabolic.", "Values are capped at 50 mₑ. A heavier mass is only rough, and the interpolation's noise can make it far too light.", "Coordinates of k are in the reciprocal axes of the conventional cell.", "The remaining notes are on the crystal's structure and ground state.", "In a wide-gap oxide of Ti, V, Nb, Ta, Mo or W, the gap in r²SCAN is typically 0 to 15% below the measured edge of absorption, by our tests."], "caution": "Some of these results are doubtful; see the notes after them.", "values": {"electron_mass_mₑ": 5.7, "electron_masses_by_direction_mₑ": {"along a": 2.1, "along b": 18, "along c": "over 50"}, "electron_density_of_states_mass_mₑ": 15, "effective_density_of_conduction_states_at_300_K_per_cm3": 1.5e+21, "conduction_bottom_at": "near k = (0.39, 0, 0)", "distance_to_the_next_conduction_band_eV": 0.0, "hole_mass_mₑ": 33, "hole_masses_by_direction_mₑ": {"along c": 27, "along a": 31, "along b": 47}, "hole_density_of_states_mass_mₑ": 18, "effective_density_of_valence_states_at_300_K_per_cm3": 2e+21, "valence_top_at": "zone-boundary point k = (0, 0, 0.5)", "distance_to_the_next_valence_band_eV": 0.0}, "structure": {"cell": {"a": 9.911, "b": 11.848, "c": 8.634}, "sites": [["Ta", "4a", 0.0642, 0.1243, 0], ["Ta", "4a", 0.1193, 0.6202, 0.0496], ["S", "4a", 0.0539, 0.1397, 0.4344], ["S", "4a", 0.1673, 0.497, 0.6573], ["S", "4a", 0.2408, 0.3556, 0.1109], ["O", "4a", 0.007, 0.0381, 0.5191], ["O", "4a", 0.0394, 0.7664, 0.9705], ["O", "4a", 0.0532, 0.4624, 0.5474], ["O", "4a", 0.057, 0.1182, 0.2702], ["O", "4a", 0.0697, 0.1303, 0.8033], ["O", "4a", 0.113, 0.5752, 0.7722], ["O", "4a", 0.1224, 0.6486, 0.2424], ["O", "4a", 0.1282, 0.8212, 0.5386], ["O", "4a", 0.1354, 0.2814, 0.0412], ["O", "4a", 0.1875, 0.1733, 0.4938], ["O", "4a", 0.2124, 0.4696, 0.0463], ["O", "4a", 0.237, 0.4006, 0.7143], ["O", "4a", 0.2418, 0.3525, 0.2752], ["O", "4a", 0.2458, 0.0642, 0.0452]], "relaxed_in": "r²SCAN", "starting_structure": "a guess, made by putting other elements into another crystal's structure, and relaxing or resizing it with learned potentials"}, "ground_state": {"method": "r²SCAN", "program": "dft", "energy_above_hull_meV_per_atom": 0, "magnetic_order": "none"}, "notes_on_the_results": {"notes": ["Electrons, whose edge lies at a point near k = (0.39, 0, 0): 2.14 mₑ along a, 18.0 along b and 790 along c, with a harmonic mean of 5.72. Their density-of-states mass, with all bands and valleys, is 15.3 mₑ. At the edge's own wavevector, the next band lies 0.01 eV higher. Among the states within 0.1 eV of the edge, that vertical distance falls to zero.", "Two bands meet at the valence top, to within 5 meV."], "on_the_method": {"known_error": "We have no test on bands as narrow as its electrons' and holes', whose masses depend strongly on the functional, and whose real carriers often hop as small polarons."}}, "run_times": {"this_property": ["r²SCAN single point with band energies, 6 runs (76 atoms, 12 k-points): from 12 s (bands at 2 k-points) to 16 min (bands at 320 k-points) on 16 vCPUs, summing to 30 min.", "BoltzTraP2, band interpolation and Boltzmann transport (76 atoms, 28 bands, 358 irreducible k-points): 8 s on 4 vCPUs (AMD EPYC).", "Together these used 8.1 vCPU-hours."]}}